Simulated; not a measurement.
{"material": "F-43m BAs(111)B on P6₃/mmc MoTe₂(0001)", "family": "junctions of semiconductors and insulators", "design": {"substrate": "MoTe2", "film": "BAs", "fit": 1}, "method": "One abrupt interface between two stoichiometric slabs in vacuum, at 0 K, with the film strained to the substrate. Indices are on the axes of each space group's standard setting. Each crystal was relaxed beforehand in r²SCAN+rVV10 in VASP. The learned potential PET-MAD ranked its faces and endings, and with D3 chose the arrangement, and but for magnetic metals and some other magnets set the film's thinning and inner displacements and each slab's far face, which DFT holds as they are. r²SCAN+rVV10 in our DFT code (PAW, 480 eV, dipole correction) relaxed up to 6 Å on each side of the interface, and the same atoms of each slab alone, for up to three pairs of endings. The values are those of the pair with the highest work of separation less the cost of its two cuts, which is the potential's less what the bare slabs gain in DFT. Band edges are those of the unstrained bulk crystals in HSE06, plus any spin–orbit shift, lined up by the atoms' potentials in each slab's middle, and followed to the interface along any field there. The spin–orbit shifts of MoTe₂ and BAs are from r²SCAN in VASP. A bare slab's levels follow its field only until a band edge reaches the Fermi level, but the dipole follows it all the way, as the joined cell's levels do.", "check_against_measurements": {"summary": "The valence offsets were compared with published measurements on 103 pairs, whatever face was measured, and the conduction offsets on 40, many of them derived from measured gaps. They were 0.91 and 0.93 eV off (root mean square). Half of the valence offsets were within 0.38 eV, but 19 missed by over 1 eV, and the worst by 3.9 eV. Sorted afterwards, those with a face that is said to be made neutral by a partly filled plane, or with a warning of a field, did no better than predicting no change, and those with a gap of over 6 eV were about 1.2 eV off. The work and the dipole are unchecked. About a fifth of the library was added after this comparison: most of its magnets, ordered alloys and semimetals, every crystal of over 24 atoms, and those with Pr, Nd or a noble gas.", "properties": {"valence offset": {"bar": "missed, with a mean error in a change of 0.92 eV, against a bar of 0.35 and 1.76 for predicting no change", "least_change_taken_as_resolved": "0.95 eV"}, "conduction offset": {"bar": "missed, with a mean error in a change of 0.70 eV, against a bar of 0.35 and 1.42 for predicting no change", "least_change_taken_as_resolved": "0.95 eV"}}}, "known_limit": "Our DFT code often warns that a k-mesh, which is shifted off Γ, lacks the crystal's symmetry. For 107 bulk crystals with that warning, the HSE06 gaps were within 0.1 eV of VASP's. Its effect on the slabs is untested.", "warnings": ["Nothing tests how far the two crystals would react in time, or whether this interface could be grown. Other faces, endings or oxygen contents can give very different values."], "caution": "Some of these results are doubtful; see the notes after them.", "substrate": {"formula": "MoTe2", "space_group": "P6_3/mmc", "lattice_lengths_A": [3.546, 3.546, 14.239], "face": "(0001)", "cells_in_the_ending": 1, "outer_planes_before_relaxing": "Te, Mo at 1.8 Å", "on_the_relaxed_bare_face": "each element's outermost atom lies at a depth of 0.0 Å for Te and 1.8 Å for Mo", "hse06_gap_eV": 1.19, "r2scan_rvv10_gap_without_spin_orbit_coupling_eV": 0.9, "spin_orbit_coupling_included": true, "bare_ionisation_energy_eV": 5.14, "bare_electron_affinity_eV": 3.95}, "film": {"formula": "BAs", "space_group": "F-43m", "lattice_lengths_A": [4.78, 4.78, 4.78], "face": "(111)B", "cells_in_the_ending": 4, "outer_planes_before_relaxing": "As₃, B₄ at 0.7 Å, As₄ at 2.8 Å", "on_the_relaxed_bare_face": "each element's outermost atom lies at a depth of 0.0 Å for As and 1.0 Å for B", "note": "The lattice lengths are the unstrained crystal's, and the bare levels the strained film's.", "hse06_gap_eV": 1.75, "r2scan_rvv10_gap_without_spin_orbit_coupling_eV": 1.34, "spin_orbit_coupling_included": true, "bare_ionisation_energy_eV": null, "bare_electron_affinity_eV": null}, "fit": "4 cells of BAs(111)B on 4 of MoTe₂(0001), with [01-1] along [11-20], in 43.6 Å² and 112 atoms; the film is strained by +4.9% and +4.9% in the plane and −1.1% along its normal", "values": {"valence_offset_eV": 0.06, "conduction_offset_eV": 0.62, "work_of_separation_J_per_m2": 0.55, "shortest_distance_across_A": 3.49, "interface_dipole_eV": 0.63, "alignment": "between types I and II, as the two valence edges are nearly level"}, "standard_errors": {}, "definitions": {"valence_offset_eV": "The film's valence edge less the substrate's.", "conduction_offset_eV": "The film's conduction edge less the substrate's.", "work_of_separation_J_per_m2": "The energy to part the interface into two relaxed slabs, with the film still strained.", "shortest_distance_across_A": "The shortest distance between an atom of the substrate and one of the film.", "interface_dipole_eV": "How far joining raises the film's levels against the substrate's, from where a common vacuum level puts them."}, "search": ["the learned potential PET-MAD, with D3's dispersion, relaxed 32 placings of 2 pairs of endings, and has a work of separation of 0.60 J/m² for this one", "MoTe₂ ends, before relaxing and in one cell of its face, in Te, Mo at 1.8 Å", "BAs(111)B is made neutral by a partly filled outer plane, and ends, before relaxing and in 4 cells of its face, in As₃, B₄ at 0.7 Å, As₄ at 2.8 Å"], "other_endings": ["in the same DFT with BAs ending in B, As₄ at 2.1 Å, B₄ at 2.8 Å, which ranks 0.18 J/m² behind: valence offset +0.54 eV, conduction offset +1.10 eV, dipole +1.04 eV and work of separation 0.35 J/m², with a bare ionisation energy of 5.64 eV for BAs and B–Te nearest across (its joined cell's furthest atom, of Te, moved 0.13 Å; less sure, for a field in a slab, next to no gap in the joined cell, states deep in a bare slab's gap and a rearranged bare slab)"], "bonding": "shortest distance across 3.49 Å (As–Te, the film's atom first); contacts within 1.17 times their covalent radii and 0.7 Å of both atoms' shortest: none", "structure": {"cell_A": [[7.092, 0.0, 0.0], [-3.546, 6.142, 0.0], [0.0, 0.0, 64.0]], "symbols": "Te Mo Te Te Mo Te Te Mo Te Te Mo Te Te Mo Te Te Mo Te Te Mo Te Te Mo Te Te Mo Te Te Mo Te Te Mo Te Te Mo Te Te Mo Te Te Mo Te Te Mo Te Te Mo Te As B B B B As As As As B B B B As As As As B B B B As As As As B B B B As As As As B B B B As As As As B B B B As As As As B B B B As As As As B B B B As As As", "substrate_atoms": 48, "positions_from_the_learned_potential_A": [[1.77, 1.02, 7.44], [-0.01, 2.05, 9.23], [1.77, 1.02, 11.03], [0.0, 2.05, 14.51], [1.77, 1.02, 16.3], [0.0, 2.05, 18.1], [1.77, 1.02, 21.63], [0.0, 2.05, 23.42], [1.77, 1.02, 25.22], [0.02, 2.02, 28.71], [1.79, 0.99, 30.48], [0.02, 2.0, 32.29], [-0.0, 4.09, 7.44], [-1.78, 5.12, 9.23], [-0.01, 4.09, 11.03], [-1.77, 5.12, 14.51], [0.0, 4.09, 16.3], [-1.77, 5.12, 18.1], [0.0, 4.09, 21.63], [-1.77, 5.12, 23.42], [0.0, 4.09, 25.22], [-1.75, 5.08, 28.71], [0.02, 4.06, 30.52], [-1.77, 5.1, 32.29], [5.31, 1.02, 7.44], [3.54, 2.05, 9.23], [5.31, 1.02, 11.03], [3.55, 2.05, 14.51], [5.32, 1.02, 16.3], [3.55, 2.05, 18.1], [5.32, 1.02, 21.63], [3.55, 2.05, 23.42], [5.32, 1.02, 25.22], [3.56, 2.02, 28.69], [5.33, 0.99, 30.48], [3.56, 2.01, 32.28], [3.54, 4.09, 7.44], [1.77, 5.12, 9.23], [3.54, 4.09, 11.03], [1.77, 5.12, 14.51], [3.55, 4.09, 16.3], [1.77, 5.12, 18.1], [3.55, 4.09, 21.63], [1.77, 5.12, 23.42], [3.55, 4.09, 25.22], [1.78, 5.08, 28.71], [3.56, 4.06, 30.48], [1.81, 5.1, 32.29], [3.54, 4.06, 56.56], [-2.0, 4.96, 55.01], [3.55, 2.29, 55.01], [-0.0, 2.02, 54.73], [2.0, 4.95, 55.01], [5.32, 1.0, 54.53], [-0.0, 4.06, 54.53], [3.54, 4.07, 53.94], [1.76, 1.0, 54.54], [0.0, 4.07, 52.33], [5.3, 0.99, 52.33], [1.78, 0.98, 52.33], [3.55, 4.06, 51.97], [3.54, 6.14, 51.58], [1.75, 3.02, 51.58], [5.34, 3.03, 51.58], [-0.0, 6.11, 51.65], [1.77, 3.03, 49.52], [3.54, 6.11, 49.52], [-0.0, 6.11, 49.52], [5.32, 3.03, 49.52], [-1.77, 5.08, 48.86], [3.54, 2.01, 48.86], [-0.0, 2.01, 48.86], [1.77, 5.08, 48.86], [3.54, 2.01, 46.79], [-1.77, 5.08, 46.79], [1.77, 5.08, 46.79], [-0.0, 2.01, 46.79], [-0.0, 4.06, 46.13], [5.32, 0.99, 46.13], [1.77, 0.99, 46.13], [3.54, 4.06, 46.13], [5.32, 0.99, 44.06], [-0.0, 4.06, 44.06], [3.54, 4.06, 44.06], [1.77, 0.99, 44.06], [1.77, 3.03, 43.4], [3.54, 6.11, 43.4], [-0.0, 6.11, 43.4], [5.32, 3.03, 43.4], [3.54, 6.11, 41.33], [1.77, 3.03, 41.33], [5.32, 3.03, 41.33], [-0.0, 6.11, 41.33], [3.54, 2.01, 40.67], [-1.77, 5.08, 40.67], [1.77, 5.08, 40.67], [-0.0, 2.01, 40.67], [-1.77, 5.08, 38.55], [3.54, 2.01, 38.7], [-0.0, 2.02, 38.55], [1.76, 5.08, 38.55], [5.27, 1.01, 37.92], [-0.0, 4.06, 37.9], [3.54, 4.01, 37.93], [1.82, 1.02, 37.92], [-0.0, 4.06, 35.84], [4.5, 1.46, 36.04], [2.59, 1.46, 36.04], [3.54, 3.12, 36.04], [1.75, 3.05, 34.98], [-1.75, 3.05, 34.98], [0.0, 6.09, 34.97]], "relaxed_positions_A": [[1.77, 1.02, 7.44], [-0.01, 2.05, 9.23], [1.77, 1.02, 11.03], [0.0, 2.05, 14.51], [1.77, 1.02, 16.3], [0.0, 2.05, 18.1], [1.77, 1.02, 21.63], [0.0, 2.05, 23.42], [1.77, 1.02, 25.22], [-0.0, 2.04, 28.68], [1.79, 1.02, 30.47], [-0.0, 2.03, 32.24], [-0.0, 4.09, 7.44], [-1.78, 5.12, 9.23], [-0.01, 4.09, 11.03], [-1.77, 5.12, 14.51], [0.0, 4.09, 16.3], [-1.77, 5.12, 18.1], [0.0, 4.09, 21.63], [-1.77, 5.12, 23.42], [0.0, 4.09, 25.22], [-1.77, 5.11, 28.68], [-0.0, 4.08, 30.48], [-1.78, 5.11, 32.24], [5.31, 1.02, 7.44], [3.54, 2.05, 9.23], [5.31, 1.02, 11.03], [3.55, 2.05, 14.51], [5.32, 1.02, 16.3], [3.55, 2.05, 18.1], [5.32, 1.02, 21.63], [3.55, 2.05, 23.42], [5.32, 1.02, 25.22], [3.55, 2.04, 28.67], [5.3, 1.02, 30.47], [3.55, 2.03, 32.28], [3.54, 4.09, 7.44], [1.77, 5.12, 9.23], [3.54, 4.09, 11.03], [1.77, 5.12, 14.51], [3.55, 4.09, 16.3], [1.77, 5.12, 18.1], [3.55, 4.09, 21.63], [1.77, 5.12, 23.42], [3.55, 4.09, 25.22], [1.77, 5.11, 28.68], [3.55, 4.07, 30.47], [1.78, 5.11, 32.25], [3.54, 4.07, 56.58], [-2.0, 4.96, 55.03], [3.55, 2.29, 55.04], [-0.0, 2.03, 54.75], [2.01, 4.96, 55.03], [5.32, 1.01, 54.56], [-0.0, 4.07, 54.56], [3.55, 4.08, 53.96], [1.76, 1.01, 54.56], [0.0, 4.08, 52.35], [5.31, 0.99, 52.35], [1.78, 0.99, 52.36], [3.55, 4.07, 51.99], [3.54, 6.14, 51.6], [1.75, 3.03, 51.6], [5.34, 3.03, 51.6], [-0.0, 6.12, 51.67], [1.77, 3.04, 49.55], [3.55, 6.11, 49.55], [0.0, 6.11, 49.55], [5.32, 3.04, 49.55], [-1.77, 5.09, 48.89], [3.55, 2.02, 48.89], [-0.0, 2.02, 48.89], [1.77, 5.09, 48.89], [3.55, 2.02, 46.82], [-1.77, 5.09, 46.82], [1.77, 5.09, 46.82], [0.0, 2.02, 46.82], [-0.0, 4.07, 46.16], [5.32, 1.0, 46.16], [1.77, 1.0, 46.16], [3.55, 4.07, 46.16], [5.32, 1.0, 44.08], [0.0, 4.07, 44.08], [3.55, 4.07, 44.08], [1.77, 1.0, 44.08], [1.77, 3.04, 43.42], [3.55, 6.11, 43.42], [-0.0, 6.11, 43.42], [5.32, 3.04, 43.42], [3.55, 6.11, 41.35], [1.77, 3.04, 41.35], [5.32, 3.04, 41.35], [0.0, 6.11, 41.35], [3.55, 2.02, 40.69], [-1.77, 5.09, 40.69], [1.77, 5.09, 40.69], [-0.0, 2.02, 40.69], [-1.77, 5.09, 38.59], [3.55, 2.02, 38.7], [-0.0, 2.03, 38.59], [1.77, 5.09, 38.59], [5.29, 1.01, 37.96], [-0.0, 4.07, 37.94], [3.54, 4.03, 37.96], [1.8, 1.02, 37.96], [-0.0, 4.07, 35.89], [4.6, 1.41, 36.04], [2.5, 1.41, 36.04], [3.55, 3.23, 36.04], [1.74, 3.06, 35.09], [-1.74, 3.06, 35.09], [-0.0, 6.07, 35.09]], "largest_force_eV_per_A": 0.048}, "notes_on_the_results": {"warnings": ["The slab of BAs carries a field, by which its levels are put 0.33 eV higher at the interface than in its middle. The values are less sure for that.", "In the slab of BAs, the elements' potentials have shifted from the bulk's by amounts that differ by 0.37 eV, and their mean places its edges.", "Alone, the slab of BAs has states deep in its gap, as a face that isn't fully reconstructed does. Its bare levels, the dipole and the work may therefore be far from a real surface's, and so may the line-up where the crystals hardly bond."], "why_null": "Values of bare_ionisation_energy_eV and bare_electron_affinity_eV that aren't known to be sound are left out."}, "run_times": ["structure search with the learned potential PET-MAD and D3 (112 atoms): 195 s on 16 vCPUs (Intel Xeon).", "r²SCAN+rVV10 potentials and edges of a bulk crystal in our DFT code, 2 runs (2 to 6 atoms): 4 s each on 16 vCPUs (AMD EPYC).", "HSE06 band edges of a bulk crystal in our DFT code, 2 runs (2 to 6 atoms): 8 to 31 s each on 16 vCPUs (Intel Xeon).", "r²SCAN+rVV10 relaxation of a slab in our DFT code, 5 runs (48 to 112 atoms): 54 to 1,693 s each on 16 vCPUs (AMD EPYC).", "r²SCAN+rVV10 single point of a slab in our DFT code, 5 runs (48 to 112 atoms): 40 to 276 s each on 16 vCPUs (AMD EPYC).", "HSE06 band edges of MoTe₂, at listed points and over the zone, in our DFT code (6 atoms): 16 s on 16 vCPUs (AMD EPYC).", "HSE06 band edges of BAs, at listed points and over the zone, in our DFT code (2 atoms): 9 s on 16 vCPUs (AMD EPYC)."]}